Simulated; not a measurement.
{"film": "amorphous In–Ga–Zn oxide (In:Ga:Zn = 2:2:1)", "defect": "one added Cl", "method": "Plane-wave PAW DFT in our DFT code, at the one k-point (¼, ¼, ¼) and at the film's own fixed lattice. r²SCAN found the structures, with the middle of a smooth cutoff at 330 eV in the searches and then at 540 eV. HSE06, DD-PBE0 and HISS are single points at those structures, at 510 eV. DD-PBE0 has 1/ε∞ = 0.278 of exact exchange, by the film's calculated ε∞, and HISS is a double range-separated hybrid. An even number of electrons was relaxed without spin, and then tested for a lower magnetic state in r²SCAN, but not in the hybrids. \"HSE06, relaxed\" is no single point, but has each structure converged again in HSE06. At each charge DFT relaxed starting structures about the site. Where a first round of those gave a form of the wanted sort, with an even number of electrons, a learned potential proposed more. The lowest form of that sort was taken, which needn't be the lowest in the cell. Where hops were searched, it then settled, step by step, into any lower minimum that it reaches with its charge kept, either over less than 0.2 eV or, if that minimum is no hop away, by a way no higher than its lowest hop. The film wasn't annealed about it. Only the ion Cl⁻ was searched, between the film's atoms or in the place of an O that it pushes out. The first starts lay within about 3.5 Å of the chosen O, and were followed wherever they relaxed to. A hop moves the defect by over 1.5 Å, or changes which anions are bonded to each other. It keeps its charge all the way, and in r²SCAN has a barrier back of at least 0.15 eV. Ways on which the charge leaves for a band weren't aimed at, and don't count. A move of under 2.5 Å counts only if the ion both loses a metal and gains one. Changing places with an O was hardly searched. A hop may only cross the void that it's in, and leaving that can take several times as much, so the lowest doesn't show how mobile it is. A hop's barrier is r²SCAN's highest saddle over the start, with no zero-point energy or correction for images. Where it has several, those within 0.1 eV of that one were tested too, and some lower ones, as where its prefactor is large. Its rate adds the waiting time over any of them that lengthens the wait by a quarter or more in some method. An untested one may still be the slowest. A rate is along that one way, and counts no time in any minimum but the start. A hop's end may fall further. A single hop may be undone, so these aren't the activation energies of diffusion. Rates are from harmonic transition-state theory with quantum modes and no thermal expansion, times Skodje and Truhlar's tunnelling factor for a parabolic barrier. A prefactor is one saddle's rate divided by exp(−barrier/kT), so it includes the zero-point energy, which the barrier leaves out. Every method's rate has r²SCAN's prefactor, in which any other mode within 15 cm⁻¹ of zero counts as 15. A hop is a site's lowest of its sort in r²SCAN, even where the defect would sooner ionise. A site has no value where none of that sort was converged, and may have none where its search suggests a lower one, so those that have one needn't be typical. Nor has it one in a method in which the hop is shallow, with a filled level at its start or a counted saddle over the conduction edge or within 0.3 eV of it. Of a site's hops that end with the same sort of bonds among anions, only the lowest counts, and none does where a lower way was left unjoined. Two sites that lead to one form and hop count once. Each quantity is over the sites that have it in all the methods shown, if there are at least four, and a method that lacks over a fifth of its sites isn't shown. Any groups are by the metals about the defect's anion at the start.", "film's_making": "The film is modelled by 8 cubic, periodic and stoichiometric cells of 168 atoms, with no surface and no hydrogen of their own. A learned potential cooled each from a melt, at 10 K/ps from 1,900 to 700 K, at no pressure. r²SCAN relaxed the cells to zero pressure, though a cube keeps a shear stress of about 1 GPa, and aged them: it put a vacancy (neutral, and +2) or a proton at each O, or a hydride beside each metal atom, relaxed, undid that and relaxed again, and kept any form that was over 0.04 eV lower with no O–O or metal–metal bond. A wider search can still find lower ones. A sputtered or ALD film isn't made so, and its structure may differ.", "known_errors": {"hops": "At 14 sites of seven such defects in two compositions, r²SCAN's search was repeated with about twice the starts and paths. Two, of F and Cl in an O's place, found lower starts and hadn't ended. Of the others' 14 lowest barriers, eight stayed within 0.05 eV, and six fell, by 3 to 23%, so a lower hop is often missed. Converged again in cells four times as large, in r²SCAN at the lower cutoff, 13 barriers moved by 0.06 eV (root mean square; 4% of their mean), and one of them by about 20%. Another, which moves 26 atoms, didn't converge there. At the same structures, 94 r²SCAN barriers, none of them O₂'s, differed in VASP by 0.05 eV (root mean square; 4% of their mean), and the oxide ion's by 9%. Against the RPA at the same structures, 131 barriers of F, Cl, N₂ and the oxide ion differed by 8% in r²SCAN, 4% in HSE06, 5% in DD-PBE0 and 14% in HISS (root mean squares, over their mean of 1.3 eV). These defects' prefactors weren't tested, and nor was the harmonic approximation."}, "lab_check": {"hops": "We know of no measured barrier or rate that is surely this defect's, so these values are unchecked."}, "density_g/cm³": 5.88, "sites": "8 in 8 cells, each an O that was chosen at random, apart from its cell's others", "of_which_are_in_a_lower_form_of_their_cell,_to_which_the_defect_led,_and_needn't_be_typical": 1, "sites_at_which_a_hop_was_found,_by_charge": {"−1": 8}, "the barrier of the lowest hop found at charge −1 (Cl moves to another place), in eV": {"sites": 8, "mean": {"r²SCAN": 1.39, "HSE06": 1.41, "DD-PBE0": 1.42, "HISS": 1.48, "HSE06, relaxed": 1.41}, "standard_deviation": {"r²SCAN": 0.6, "HSE06": 0.56, "DD-PBE0": 0.55, "HISS": 0.52, "HSE06, relaxed": 0.56}, "least": {"r²SCAN": 0.7, "HSE06": 0.74, "DD-PBE0": 0.75, "HISS": 0.81, "HSE06, relaxed": 0.76}, "most": {"r²SCAN": 2.39, "HSE06": 2.31, "DD-PBE0": 2.3, "HISS": 2.24, "HSE06, relaxed": 2.32}}, "log10 of the rate per second of the lowest hop found at charge −1 (Cl moves to another place), at 100 °C": {"sites": 8, "mean": {"r²SCAN": -6.4, "HSE06": -6.6, "DD-PBE0": -6.7, "HISS": -7.5, "HSE06, relaxed": -6.6}, "standard_deviation": {"r²SCAN": 8.7, "HSE06": 8.2, "DD-PBE0": 8.0, "HISS": 7.5, "HSE06, relaxed": 8.1}}, "log10 of the rate per second of the lowest hop found at charge −1 (Cl moves to another place), at 250 °C": {"sites": 8, "mean": {"r²SCAN": -1.0, "HSE06": -1.1, "DD-PBE0": -1.2, "HISS": -1.8, "HSE06, relaxed": -1.2}, "standard_deviation": {"r²SCAN": 6.3, "HSE06": 6.0, "DD-PBE0": 5.8, "HISS": 5.5, "HSE06, relaxed": 5.9}}, "log10 of the rate per second of the lowest hop found at charge −1 (Cl moves to another place), at 400 °C": {"sites": 8, "mean": {"r²SCAN": 2.0, "HSE06": 1.9, "DD-PBE0": 1.8, "HISS": 1.4, "HSE06, relaxed": 1.9}, "standard_deviation": {"r²SCAN": 5.0, "HSE06": 4.7, "DD-PBE0": 4.6, "HISS": 4.4, "HSE06, relaxed": 4.7}}}